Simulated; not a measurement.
{"formula": "Fr2NaSbCl6", "space_group": "Fm-3m", "property": "orbital make-up of the electronic states", "method": {"name": "r²SCAN+rVV10, with Löwdin's projections of the states", "program": "our DFT code", "known_error": "In our tests on 61 crystals, our DFT code and VASP agreed within 0.05 eV on a centre and 1 point on a share nine times in ten, but another choice of orbitals often changes a share by 10 to 60% of itself, and typically moves a centre by 0.1 eV, or by 0.3 for an early metal's d and 0.7 for a metal's p."}, "notes": ["Our DFT code projects the states on free atoms' orbitals, made orthogonal by Löwdin's method, and our own script averages over energy, so counts and shares are approximate.", "A shell's centre is the mean energy of the middle 80% of its filled states, over all its element's atoms, and its marks are the means around their 10% and 90% points. Its count includes its share of the bonds, so a formally empty shell has one too.", "Energies are from the valence-band top, and states are counted down to −17 eV. A shell may have gaps between its marks, so its centre is a mean and needn't be a level. Weight in a distant band can pull a mark far out, and the centre too.", "The shares of the highest filled and the lowest empty state are means over any states that are degenerate with them. Those within 0.3 eV can differ, since a flatter band nearby can outweigh that state.", "The rest of the states lies in shells that aren't named, such as most elements' outer s, or in no orbital, as between the atoms. Most metals' empty p shells aren't projected on, so their neighbours' counts and shares take in part of that weight.", "These states are calculated without spin–orbit coupling, which would split Sb 5p.", "The remaining notes are on the crystal's structure and ground state.", "Nearly all the compounds of Fr from which the hull is built are copies of like elements' compounds, so a missing competing phase is likelier than usual.", "The gap of a halide in r²SCAN+rVV10 is typically 25 to 35% too narrow, by our tests."], "structure": {"cell": {"a": 10.735}, "sites": [["Fr", "8c", 0.25, 0.25, 0.25], ["Na", "4a", 0, 0, 0], ["Sb", "4b", 0.5, 0.5, 0.5], ["Cl", "24e", 0.2536, 0, 0]], "relaxed_in": "r²SCAN+rVV10", "starting_structure": "a guess, made by putting other elements into another crystal's structure, with its cell estimated from like compounds, by learned potentials and a fit to DFT's volumes"}, "values": {"filled_shells": {"Sb 5s": {"electrons_per_atom": 2.0, "centre_eV": -6.96, "lower_mark_eV": -12.1, "upper_mark_eV": -0.1}, "Sb 5p": {"electrons_per_atom": 1.9, "centre_eV": null, "lower_mark_eV": null, "upper_mark_eV": -3.9}, "Cl 3p": {"electrons_per_atom": 5.6, "centre_eV": -2.2, "lower_mark_eV": -4.0, "upper_mark_eV": -1.3}}, "shares_within_0.3_eV_of_the_valence_band_top_percent": {"Cl 3p": 73, "Sb 5s": 25, "the rest": 2}, "shares_within_0.3_eV_of_the_conduction_band_bottom_percent": {"Sb 5p": 59, "Cl 3p": 18, "the rest": 22}, "shares_of_the_highest_filled_state_percent": {"Cl 3p": 74, "Sb 5s": 25, "the rest": 2}, "shares_of_the_lowest_empty_state_percent": {"Sb 5p": 59, "Cl 3p": 14, "the rest": 27}}, "ground_state": {"method": "r²SCAN+rVV10", "program": "our DFT code", "energy_above_hull_meV_per_atom": 0, "magnetic_order": "none"}, "notes_on_the_results": {"notes": ["Part of Sb 5p lies far down, among the s bands, which pull its lower mark down to −14.6 eV, and can pull its centre too, which comes out at −5.47 eV, so neither is given as a value."]}, "run_times": {"this_property": ["Our DFT code, r²SCAN+rVV10 single point with density of states (10 atoms, 4×4×4 k-mesh, 9×9×9 k-mesh for the density of states): 8 s on 16 vCPUs (AMD EPYC)."]}}